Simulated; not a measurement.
{"formula": "LaVSi", "space_group": "P4/nmm", "property": "Bader charges", "method": {"name": "r²SCAN, with Bader's analysis of the density", "program": "our DFT code", "known_error": "In our tests on over 100 crystals, our DFT code's and VASP's mean charges of an element differed by 0.01 e in the median, and by about 0.3 e at most, in perchlorates, where our DFT code's match a calculation with all the electrons."}, "notes": ["A Bader charge is not an oxidation state: in a salt it's usually smaller, and in an alloy it also counts how the atoms share the space.", "Our own script averages the atoms' charges, and gives any maximum of the density on a bond between two like atoms of a non-metal or metalloid to those atoms.", "Electrons between the atoms, as in an electride, count as an atom's unless the density has a maximum there."], "caution": "The crystal's structure or ground state is in some doubt; see the notes after the results.", "structure": {"origin_choice": 2, "cell": {"a": 3.926, "c": 8.496}, "sites": [["La", "2c", 0.25, 0.25, 0.3381], ["V", "2a", 0.75, 0.25, 0], ["Si", "2c", 0.25, 0.25, 0.8134]], "relaxed_in": "r²SCAN", "starting_structure": "a guess, made by putting other elements into a known structure and scaling its cell"}, "values": {"mean_charges_e": {"La": 1.08, "V": 0.68, "Si": -1.76}, "mean_basin_volumes_Å3": {"La": 26.8, "V": 13.0, "Si": 25.7}}, "ground_state": {"method": "r²SCAN", "program": "our DFT code", "energy_above_hull_meV_per_atom": 124, "magnetic_order": "antiferromagnetic", "kind_of_order_is_decided_in_this_method": false}, "notes_on_the_results": {"notes": ["The remaining notes are on the crystal's structure and ground state.", "The magnetic order is undecided, since the lowest states are too close to rank with confidence. DFT often gives a metal weak moments that the real one lacks, so this one's may not be real.", "In its magnetic order, a distortion strains the crystal by up to 0.2%, which is averaged out in the structure that is given."]}, "run_times": {"this_property": ["Our DFT code, r²SCAN single point with Bader charges, 2 runs (12 atoms, 384 k-points, spin-polarised): 63 to 74 s each on 16 vCPUs (AMD EPYC)."]}}